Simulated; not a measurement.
{"formula": "Ra3ZnGe2O8", "space_group": "P-3m1", "property": "Bader charges", "method": {"name": "r²SCAN, with Bader's analysis of the density", "program": "our DFT code", "known_error": "In our tests on over 100 crystals, our DFT code's and VASP's mean charges of an element differed by 0.01 e in the median, and by about 0.3 e at most, in perchlorates, where our DFT code's match a calculation with all the electrons."}, "notes": ["Sites are numbered by element in the order of the structure's list, and are given only where an element's atoms differ by 0.05 e or more.", "A Bader charge is not an oxidation state: in a salt it's usually smaller, and in an alloy it also counts how the atoms share the space.", "Our own script averages the atoms' charges, and gives any maximum of the density on a bond between two like atoms of a non-metal or metalloid to those atoms.", "The values leave out spin–orbit coupling.", "The remaining notes are on the crystal's structure and ground state.", "Nearly all the compounds of Ra from which the hull is built are copies of like elements' compounds, so a missing competing phase is likelier than usual.", "The gap in r²SCAN is typically 20 to 30% too narrow, by our tests."], "structure": {"cell": {"a": 5.819, "c": 7.576}, "sites": [["Ra", "1a", 0, 0, 0], ["Ra", "2d", "1/3", "2/3", 0.3341], ["Zn", "1b", 0, 0, 0.5], ["Ge", "2d", "1/3", "2/3", 0.7655], ["O", "2d", "1/3", "2/3", -0.0076], ["O", "6i", 0.1697, 0.8303, 0.6764]], "relaxed_in": "r²SCAN", "starting_structure": "a guess, made by putting other elements into a known structure and scaling its cell"}, "values": {"mean_charges_e": {"Ra": 1.64, "Zn": 1.42, "Ge": 2.35, "O": -1.38}, "charges_of_unlike_sites_e": {"Ra1": 1.67, "Ra2": 1.62}, "mean_basin_volumes_Å3": {"Ra": 26.1, "Zn": 9.2, "Ge": 7.8, "O": 14.9}}, "ground_state": {"method": "r²SCAN", "program": "our DFT code", "energy_above_hull_meV_per_atom": 53, "magnetic_order": "none"}, "run_times": {"this_property": ["Our DFT code, r²SCAN single point with Bader charges (14 atoms, 240 k-points): 25 s on 4 vCPUs (Intel Xeon)."]}}